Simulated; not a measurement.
{"material": "P2₁/c La₂Si₂O₇(001) on P6₃mc BeO(10-10)", "family": "junctions of semiconductors and insulators", "design": {"substrate": "BeO", "film": "La2Si2O7", "fit": 1}, "method": "One abrupt interface between two stoichiometric slabs in vacuum, at 0 K, with the film strained to the substrate. Indices are on the axes of each space group's standard setting. Each crystal was relaxed beforehand in r²SCAN+rVV10 in VASP. The learned potential PET-MAD ranked its faces and endings, and with D3 chose the arrangement, and but for magnetic metals and some other magnets set the film's thinning and inner displacements and each slab's far face, which DFT holds as they are. r²SCAN+rVV10 in our DFT code (PAW, 480 eV, dipole correction) relaxed up to 6 Å on each side of the interface, and the same atoms of each slab alone, for up to three pairs of endings. The values are those of the pair with the highest work of separation less the cost of its two cuts, which is the potential's less what the bare slabs gain in DFT. Band edges are those of the unstrained bulk crystals in HSE06, plus any spin–orbit shift from r²SCAN in VASP, lined up by the atoms' potentials in each slab's middle, and followed to the interface along any field there.", "check_against_measurements": {"summary": "The valence offsets were compared with published measurements on 103 pairs, whatever face was measured, and the conduction offsets on 40, many of them derived from measured gaps. They were 0.91 and 0.93 eV off (root mean square). Half of the valence offsets were within 0.38 eV, but 19 missed by over 1 eV, and the worst by 3.9 eV. Sorted afterwards, those with a face that is said to be made neutral by a partly filled plane, or with a warning of a field, did no better than predicting no change, and those with a gap of over 6 eV were about 1.2 eV off. The work and the dipole are unchecked. About a fifth of the library was added after this comparison: most of its magnets, ordered alloys and semimetals, every crystal of over 24 atoms, and those with Pr, Nd or a noble gas.", "properties": {"valence offset": {"bar": "missed, with a mean error in a change of 0.92 eV, against a bar of 0.35 and 1.76 for predicting no change", "least_change_taken_as_resolved": "0.95 eV"}, "conduction offset": {"bar": "missed, with a mean error in a change of 0.70 eV, against a bar of 0.35 and 1.42 for predicting no change", "least_change_taken_as_resolved": "0.95 eV"}}}, "warnings": ["Only those faces of La₂Si₂O₇ that have small cells were tried, so it may have one of lower energy.", "Nothing tests how far the two crystals would react in time, or whether this interface could be grown. Other faces, endings or oxygen contents can give very different values."], "substrate": {"formula": "BeO", "space_group": "P6_3mc", "lattice_lengths_A": [2.689, 2.689, 4.366], "face": "(10-10)", "cells_in_the_ending": 1, "outer_planes_before_relaxing": "BeO, BeO at 0.8 Å, BeO at 2.3 Å", "on_the_relaxed_bare_face": "each element's outermost atom lies at a depth of 0.0 Å for O and 0.2 Å for Be", "hse06_gap_eV": 9.59, "r2scan_rvv10_gap_without_spin_orbit_coupling_eV": 8.51, "spin_orbit_coupling_included": false, "bare_ionisation_energy_eV": 8.48, "bare_electron_affinity_eV": -1.11}, "film": {"formula": "La2Si2O7", "space_group": "P2_1/c", "lattice_lengths_A": [5.424, 8.746, 14.177], "face": "(001)", "cells_in_the_ending": 1, "outer_planes_before_relaxing": "LaO₂, SiO at 0.9 Å, LaO₂ at 2.1 Å, O₂ at 2.4 Å", "on_the_relaxed_bare_face": "each element's outermost atom lies at a depth of 0.0 Å for O, 0.9 Å for La and 1.1 Å for Si", "note": "The lattice lengths are the unstrained crystal's, and the bare levels the strained film's.", "hse06_gap_eV": 6.95, "r2scan_rvv10_gap_without_spin_orbit_coupling_eV": 5.57, "spin_orbit_coupling_included": true, "bare_ionisation_energy_eV": 7.34, "bare_electron_affinity_eV": 0.39}, "fit": "1 cell of La₂Si₂O₇(001) on 4 of BeO(10-10), with [100] along [1-210], in 47.0 Å² and 178 atoms; the film is strained by −0.1% and −0.9% in the plane and +0.5% along its normal", "values": {"valence_offset_eV": -0.07, "conduction_offset_eV": -2.71, "work_of_separation_J_per_m2": 1.32, "shortest_distance_across_A": 1.66, "interface_dipole_eV": -1.21, "alignment": "between types I and II, as the two valence edges are nearly level"}, "standard_errors": {}, "definitions": {"valence_offset_eV": "The film's valence edge less the substrate's.", "conduction_offset_eV": "The film's conduction edge less the substrate's.", "work_of_separation_J_per_m2": "The energy to part the interface into two relaxed slabs, with the film still strained.", "shortest_distance_across_A": "The shortest distance between an atom of the substrate and one of the film.", "interface_dipole_eV": "How far joining raises the film's levels against the substrate's, from where a common vacuum level puts them."}, "search": ["the learned potential PET-MAD, with D3's dispersion, relaxed 32 placings of 2 pairs of endings, and has a work of separation of 1.44 J/m² for this one", "BeO ends, before relaxing and in one cell of its face, in BeO, BeO at 0.8 Å, BeO at 2.3 Å", "La₂Si₂O₇ ends, before relaxing and in one cell of its face, in LaO₂, SiO at 0.9 Å, LaO₂ at 2.1 Å, O₂ at 2.4 Å"], "other_endings": ["in the same DFT with La₂Si₂O₇ ending in LaO, O at 0.4 Å, SiO at 1.2 Å, LaO₂ at 2.4 Å, which ranks 0.05 J/m² behind: valence offset +0.25 eV, conduction offset −2.39 eV, dipole −1.80 eV and work of separation 1.38 J/m², with a bare ionisation energy of 6.42 eV for La₂Si₂O₇ and O–Be nearest across (its joined cell's furthest atom, of O, moved 0.53 Å)"], "bonding": "shortest distance across 1.66 Å (O–Be, the film's atom first); contacts within 1.17 times their covalent radii and 0.7 Å of both atoms' shortest: O–Be 4.3 per nm² at 1.66 Å, La–O 6.4 per nm² at 2.55–3.13 Å, La–Be 2.1 per nm² at 2.89 Å", "structure": {"cell_A": [[5.377, 0.0, 0.0], [0.0, 8.732, 0.0], [0.0, 0.0, 50.4]], "symbols": "Be O Be O Be O Be O Be O Be O Be O Be O Be O Be O Be O Be O Be O Be O Be O Be O Be O Be O Be O Be O Be O Be O Be O Be O Be O Be O Be O Be O Be O Be O Be O Be O Be O Be O Be O Be O Be O Be O Be O Be O Be O Be O Be O Be O Be O Be O Be O Be O Be O Be O Be O Be O Be O Be O Be O Be O O O La Si O O La O O O Si Si O O O La O O Si La O O O O La Si O O La O O O Si Si O O O La O O Si La O O O O La Si O O La O O O Si Si O O O La O O Si La O O", "substrate_atoms": 112, "positions_from_the_learned_potential_A": [[2.69, 4.23, 7.34], [2.69, 2.74, 7.12], [1.34, 2.2, 7.75], [1.34, 0.54, 7.82], [1.34, 4.35, 9.44], [1.34, 2.72, 9.41], [2.69, 2.19, 10.16], [2.69, 0.54, 10.17], [2.69, 4.37, 11.72], [2.69, 2.72, 11.72], [1.34, 2.18, 12.5], [1.34, 0.53, 12.5], [1.34, 4.37, 14.05], [1.34, 2.72, 14.05], [2.69, 2.18, 14.83], [2.69, 0.53, 14.83], [2.69, 4.37, 16.38], [2.69, 2.72, 16.38], [1.34, 2.18, 17.16], [1.34, 0.53, 17.16], [1.33, 4.35, 18.71], [1.35, 2.72, 18.73], [5.38, 2.17, 19.51], [0.0, 0.54, 19.44], [2.69, 4.36, 20.99], [2.69, 2.75, 21.12], [1.34, 2.06, 21.84], [1.34, 0.51, 21.7], [2.69, 8.59, 7.34], [2.69, 7.11, 7.12], [1.34, 6.56, 7.75], [1.34, 4.9, 7.82], [1.34, 8.72, 9.44], [1.34, 7.09, 9.41], [2.69, 6.56, 10.16], [2.69, 4.9, 10.17], [2.69, 8.73, 11.72], [2.69, 7.08, 11.72], [1.34, 6.55, 12.5], [1.34, 4.9, 12.5], [1.34, 8.73, 14.05], [1.34, 7.08, 14.05], [2.69, 6.55, 14.83], [2.69, 4.9, 14.83], [2.69, 8.73, 16.38], [2.69, 7.08, 16.38], [1.34, 6.55, 17.16], [1.34, 4.9, 17.16], [1.34, 0.03, 18.71], [1.34, 7.08, 18.7], [5.38, 6.54, 19.41], [5.38, 4.9, 19.51], [2.69, 0.05, 21.07], [2.69, 7.08, 21.01], [1.34, 6.46, 21.47], [1.37, 4.97, 21.84], [5.38, 4.23, 7.34], [5.38, 2.74, 7.12], [4.03, 2.2, 7.75], [4.03, 0.54, 7.82], [4.03, 4.35, 9.44], [4.03, 2.72, 9.41], [5.38, 2.19, 10.16], [5.38, 0.54, 10.17], [5.38, 4.37, 11.72], [5.38, 2.72, 11.72], [4.03, 2.18, 12.5], [4.03, 0.53, 12.5], [4.03, 4.37, 14.05], [4.03, 2.72, 14.05], [5.38, 2.18, 14.83], [5.38, 0.53, 14.83], [5.38, 4.37, 16.38], [5.38, 2.72, 16.38], [4.03, 2.18, 17.16], [4.03, 0.53, 17.16], [4.04, 4.35, 18.71], [4.03, 2.72, 18.73], [2.69, 2.17, 19.5], [2.69, 0.54, 19.45], [5.38, 4.33, 21.14], [5.38, 2.72, 21.08], [4.04, 2.05, 21.85], [4.04, 0.51, 21.7], [5.38, 8.59, 7.34], [5.38, 7.11, 7.12], [4.03, 6.56, 7.75], [4.03, 4.9, 7.82], [4.03, 8.72, 9.44], [4.03, 7.09, 9.41], [5.38, 6.56, 10.16], [5.38, 4.9, 10.17], [5.38, 8.73, 11.72], [5.38, 7.08, 11.72], [4.03, 6.55, 12.5], [4.03, 4.9, 12.5], [4.03, 8.73, 14.05], [4.03, 7.08, 14.05], [5.38, 6.55, 14.83], [5.38, 4.9, 14.83], [5.38, 8.73, 16.38], [5.38, 7.08, 16.38], [4.03, 6.55, 17.16], [4.03, 4.9, 17.16], [4.04, 0.03, 18.71], [4.03, 7.08, 18.7], [2.69, 6.55, 19.4], [2.69, 4.91, 19.47], [0.0, 0.04, 21.06], [5.38, 7.07, 21.01], [4.03, 6.46, 21.47], [4.0, 4.97, 21.84], [4.62, 1.34, 42.54], [2.19, 0.62, 43.28], [0.35, 8.3, 42.69], [3.03, 1.61, 42.3], [2.66, 3.16, 42.27], [5.27, 4.36, 41.08], [2.9, 4.93, 41.0], [4.16, 7.39, 41.01], [2.71, 1.0, 40.77], [1.58, 7.32, 40.81], [2.9, 8.18, 40.33], [0.1, 4.01, 39.53], [1.48, 4.72, 39.02], [0.04, 2.46, 39.05], [4.23, 4.84, 38.81], [0.11, 7.05, 38.77], [3.11, 8.04, 38.74], [0.58, 0.27, 37.63], [0.2, 1.82, 37.56], [2.81, 4.44, 36.88], [1.43, 2.47, 36.74], [4.22, 2.06, 36.68], [1.36, 6.42, 36.6], [4.15, 6.84, 36.54], [2.77, 0.08, 36.39], [0.01, 6.18, 35.71], [5.0, 4.63, 35.64], [2.4, 3.81, 34.56], [0.12, 2.7, 34.51], [1.39, 0.47, 34.38], [0.18, 6.8, 34.22], [4.18, 0.38, 34.12], [0.17, 8.34, 33.69], [2.67, 3.9, 32.98], [4.04, 3.12, 32.55], [2.67, 5.43, 32.45], [1.45, 3.03, 32.3], [2.72, 0.8, 32.16], [0.45, 8.42, 32.11], [3.22, 7.6, 31.03], [2.84, 6.05, 30.96], [0.07, 3.43, 30.28], [4.07, 5.4, 30.13], [1.49, 5.81, 30.07], [4.0, 1.45, 30.0], [1.42, 1.03, 29.94], [0.04, 7.79, 29.79], [2.65, 1.67, 29.1], [2.31, 3.24, 29.03], [5.14, 4.16, 27.92], [2.75, 5.2, 27.9], [3.99, 7.42, 27.85], [2.79, 1.04, 27.6], [1.37, 7.5, 27.71], [2.73, 8.21, 27.14], [5.35, 4.1, 26.33], [1.3, 4.93, 25.87], [5.38, 2.6, 25.76], [4.12, 4.98, 25.7], [5.35, 7.27, 25.69], [2.85, 7.81, 25.6], [0.06, 0.33, 24.56], [0.01, 1.89, 24.27], [2.68, 4.23, 23.84], [1.27, 2.49, 23.45], [4.1, 2.47, 23.46]], "relaxed_positions_A": [[2.69, 4.23, 7.34], [2.69, 2.74, 7.12], [1.34, 2.2, 7.75], [1.34, 0.54, 7.82], [1.34, 4.35, 9.44], [1.34, 2.72, 9.41], [2.69, 2.19, 10.16], [2.69, 0.54, 10.17], [2.69, 4.37, 11.72], [2.69, 2.72, 11.72], [1.34, 2.18, 12.5], [1.34, 0.53, 12.5], [1.34, 4.37, 14.05], [1.34, 2.72, 14.05], [2.69, 2.18, 14.83], [2.69, 0.53, 14.83], [2.69, 4.37, 16.38], [2.69, 2.72, 16.38], [1.34, 2.18, 17.16], [1.34, 0.53, 17.16], [1.33, 4.35, 18.72], [1.35, 2.72, 18.73], [5.38, 2.18, 19.53], [-0.0, 0.54, 19.45], [2.69, 4.36, 21.02], [2.69, 2.75, 21.13], [1.34, 2.05, 21.86], [1.34, 0.51, 21.7], [2.69, 8.59, 7.34], [2.69, 7.11, 7.12], [1.34, 6.56, 7.75], [1.34, 4.9, 7.82], [1.34, 8.72, 9.44], [1.34, 7.09, 9.41], [2.69, 6.56, 10.16], [2.69, 4.9, 10.17], [2.69, 8.73, 11.72], [2.69, 7.08, 11.72], [1.34, 6.55, 12.5], [1.34, 4.9, 12.5], [1.34, 8.73, 14.05], [1.34, 7.08, 14.05], [2.69, 6.55, 14.83], [2.69, 4.9, 14.83], [2.69, 8.73, 16.38], [2.69, 7.08, 16.38], [1.34, 6.55, 17.16], [1.34, 4.9, 17.16], [1.34, 0.03, 18.72], [1.34, 7.08, 18.7], [5.38, 6.54, 19.42], [5.38, 4.9, 19.52], [2.69, 0.05, 21.08], [2.69, 7.07, 21.02], [1.35, 6.46, 21.49], [1.37, 4.97, 21.87], [5.38, 4.23, 7.34], [5.38, 2.74, 7.12], [4.03, 2.2, 7.75], [4.03, 0.54, 7.82], [4.03, 4.35, 9.44], [4.03, 2.72, 9.41], [5.38, 2.19, 10.16], [5.38, 0.54, 10.17], [5.38, 4.37, 11.72], [5.38, 2.72, 11.72], [4.03, 2.18, 12.5], [4.03, 0.53, 12.5], [4.03, 4.37, 14.05], [4.03, 2.72, 14.05], [5.38, 2.18, 14.83], [5.38, 0.53, 14.83], [5.38, 4.37, 16.38], [5.38, 2.72, 16.38], [4.03, 2.18, 17.16], [4.03, 0.53, 17.16], [4.04, 4.35, 18.72], [4.03, 2.72, 18.73], [2.69, 2.17, 19.52], [2.69, 0.54, 19.45], [5.38, 4.33, 21.17], [5.37, 2.72, 21.09], [4.04, 2.05, 21.87], [4.03, 0.51, 21.7], [5.38, 8.59, 7.34], [5.38, 7.11, 7.12], [4.03, 6.56, 7.75], [4.03, 4.9, 7.82], [4.03, 8.72, 9.44], [4.03, 7.09, 9.41], [5.38, 6.56, 10.16], [5.38, 4.9, 10.17], [5.38, 8.73, 11.72], [5.38, 7.08, 11.72], [4.03, 6.55, 12.5], [4.03, 4.9, 12.5], [4.03, 8.73, 14.05], [4.03, 7.08, 14.05], [5.38, 6.55, 14.83], [5.38, 4.9, 14.83], [5.38, 8.73, 16.38], [5.38, 7.08, 16.38], [4.03, 6.55, 17.16], [4.03, 4.9, 17.16], [4.03, 0.03, 18.72], [4.03, 7.08, 18.7], [2.69, 6.55, 19.41], [2.69, 4.91, 19.49], [0.0, 0.05, 21.07], [5.38, 7.07, 21.03], [4.03, 6.46, 21.49], [4.01, 4.97, 21.87], [4.63, 1.31, 42.57], [2.2, 0.59, 43.32], [0.36, 8.26, 42.73], [3.05, 1.58, 42.33], [2.67, 3.13, 42.31], [5.28, 4.33, 41.11], [2.92, 4.9, 41.04], [4.17, 7.35, 41.05], [2.72, 0.96, 40.81], [1.6, 7.29, 40.85], [2.91, 8.15, 40.36], [0.11, 3.98, 39.57], [1.49, 4.69, 39.06], [0.05, 2.43, 39.09], [4.24, 4.8, 38.85], [0.12, 7.02, 38.8], [3.13, 8.01, 38.77], [0.59, 0.23, 37.67], [0.21, 1.79, 37.6], [2.82, 4.41, 36.92], [1.45, 2.44, 36.77], [4.24, 2.03, 36.71], [1.37, 6.39, 36.63], [4.16, 6.81, 36.57], [2.78, 0.05, 36.43], [0.02, 6.15, 35.75], [5.01, 4.6, 35.68], [2.41, 3.78, 34.6], [0.13, 2.67, 34.55], [1.4, 0.44, 34.41], [0.19, 6.77, 34.25], [4.19, 0.35, 34.16], [0.18, 8.3, 33.73], [2.68, 3.87, 33.01], [4.05, 3.09, 32.58], [2.68, 5.4, 32.49], [1.46, 3.0, 32.33], [2.74, 0.77, 32.19], [0.46, 8.39, 32.15], [3.23, 7.57, 31.07], [2.85, 6.02, 30.99], [0.09, 3.4, 30.32], [4.08, 5.37, 30.17], [1.5, 5.78, 30.11], [4.01, 1.41, 30.03], [1.43, 1.0, 29.97], [0.05, 7.76, 29.83], [2.66, 1.64, 29.13], [2.32, 3.21, 29.06], [5.12, 4.12, 27.95], [2.77, 5.17, 27.96], [4.0, 7.39, 27.87], [2.8, 1.01, 27.62], [1.38, 7.47, 27.72], [2.74, 8.18, 27.16], [5.35, 4.05, 26.36], [1.32, 4.86, 25.9], [5.37, 2.54, 25.79], [4.14, 4.94, 25.7], [5.35, 7.25, 25.72], [2.87, 7.8, 25.62], [0.08, 0.27, 24.51], [0.01, 1.84, 24.29], [2.69, 4.19, 23.91], [1.26, 2.47, 23.47], [4.1, 2.44, 23.48]], "largest_force_eV_per_A": 0.022}, "run_times": ["structure search with the learned potential PET-MAD and D3 (178 atoms): 593 s on 16 vCPUs (AMD EPYC).", "r²SCAN+rVV10 potentials and edges of a bulk crystal in our DFT code, 2 runs (4 to 44 atoms): 3 to 11 s each on 16 vCPUs (AMD EPYC).", "HSE06 band edges of a bulk crystal in our DFT code (4 atoms): 4 s on 16 vCPUs (AMD EPYC).", "HSE06 band edges of a bulk crystal in our DFT code (44 atoms): 19 s on 60 vCPUs (AMD EPYC).", "r²SCAN+rVV10 relaxation of a slab in our DFT code, 5 runs (66 to 178 atoms): 49 to 257 s each on 16 vCPUs (AMD EPYC).", "r²SCAN+rVV10 single point of a slab in our DFT code, 5 runs (66 to 178 atoms): 32 to 119 s each on 16 vCPUs (AMD EPYC)."]}